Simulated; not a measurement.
{"formula": "Fr2NaScBr6", "space_group": "Fm-3m", "property": "effective masses", "method": {"name": "r²SCAN+rVV10 without spin–orbit coupling or phonons, as the bare bands' conductivity masses, averaged over each edge's carriers at 300 K", "program": "The DFT code and BoltzTraP2 26.3.1", "known_error": "We have no test on bands as narrow as its electrons', whose masses depend strongly on the functional, and whose real carriers often hop as small polarons, while in our tests the holes' masses of nine semiconductors were 13% off HSE06's."}, "notes": ["The distance to the next band is the least at one k-point, among the states within 0.1 eV of the edge.", "Spin–orbit coupling on its heavy atoms can change the masses markedly.", "Spin–orbit coupling splits a degenerate valence top, and in our tests on nine cubic crystals made the holes' density-of-states mass 1.8 times lighter.", "The remaining notes are on the crystal's structure and ground state.", "Nearly all the compounds of Fr from which the hull is built are copies of like elements' compounds, so a missing competing phase is likelier than usual.", "The gap of a halide in r²SCAN+rVV10 is typically 25 to 35% too narrow, by our tests."], "values": {"electron_mass_mₑ": 3.6, "electron_density_of_states_mass_mₑ": 9.8, "effective_density_of_conduction_states_at_300_K_per_cm3": 7.7e+20, "conduction_bottom_at": "X", "distance_to_the_next_conduction_band_eV": 0.0, "hole_mass_mₑ": 1.8, "hole_density_of_states_mass_mₑ": 7.1, "effective_density_of_valence_states_at_300_K_per_cm3": 4.7e+20, "valence_top_at": "Γ", "distance_to_the_next_valence_band_eV": 0.0}, "structure": {"cell": {"a": 11.039}, "sites": [["Fr", "8c", 0.25, 0.25, 0.25], ["Na", "4a", 0, 0, 0], ["Sc", "4b", 0.5, 0.5, 0.5], ["Br", "24e", 0.2605, 0, 0]], "relaxed_in": "r²SCAN+rVV10", "starting_structure": "a guess, made by putting other elements into another crystal's structure, with its cell estimated from like compounds, by learned potentials and a fit to DFT's volumes"}, "ground_state": {"method": "r²SCAN+rVV10", "program": "dft", "energy_above_hull_meV_per_atom": 0, "magnetic_order": "none"}, "notes_on_the_results": {"notes": ["Three bands meet at the valence top, to within 5 meV."]}, "run_times": {"this_property": ["r²SCAN+rVV10 single point with band energies, 3 runs (10 atoms, 3×3×3 k-mesh): from 23 s (bands at 2 k-points) to 33 s (bands at 17 k-points) on 4 vCPUs (Intel Xeon), summing to 85 s.", "r²SCAN+rVV10 single point with band energies, 4 runs (10 atoms, 3×3×3 k-mesh): from 15 s (bands at 80 k-points) to 67 s (bands at 320 k-points) on 16 vCPUs (Intel Xeon), summing to 2.4 min.", "BoltzTraP2, band interpolation and Boltzmann transport (10 atoms, 9 bands, 242 irreducible k-points): 12 s on 4 vCPUs (AMD EPYC).", "Together these used 45 vCPU-minutes."]}}